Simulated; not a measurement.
{"formula": "Fr(NH3)2NH2", "space_group": "C222_1", "property": "effective masses", "method": {"name": "r²SCAN+rVV10 without spin–orbit coupling or phonons, as the bare bands' conductivity masses, averaged over each edge's carriers at 300 K", "program": "The DFT code and BoltzTraP2 26.3.1"}, "notes": ["A carrier's mass is the harmonic mean over directions.", "The distance to the next band is the least at one k-point, among the states within 0.1 eV of the edge.", "The remaining notes are on the crystal's structure and ground state.", "Nearly all the compounds of Fr from which the hull is built are copies of like elements' compounds, so a missing competing phase is likelier than usual.", "The gap in r²SCAN+rVV10 is typically 20 to 30% too narrow, by our tests."], "caution": "Some of these results are doubtful; see the notes after them.", "values": {"electron_mass_mₑ": 0.41, "electron_masses_by_direction_mₑ": {"along b": 0.38, "along a": 0.39, "along c": 0.47}, "electron_density_of_states_mass_mₑ": 0.41, "effective_density_of_conduction_states_at_300_K_per_cm3": 6.5e+18, "conduction_bottom_at": "Γ", "distance_to_the_next_conduction_band_eV": 2.08, "hole_mass_mₑ": 7.3, "hole_masses_by_direction_mₑ": {"along b": 4.2, "along c": 10, "along a": 14}, "hole_density_of_states_mass_mₑ": 10, "effective_density_of_valence_states_at_300_K_per_cm3": 8.2e+20, "valence_top_at": "Γ", "distance_to_the_next_valence_band_eV": 0.0}, "structure": {"cell": {"a": 6.331, "b": 10.893, "c": 7.568}, "sites": [["Fr", "4b", 0, 0.0437, 0.25], ["N", "4a", 0.6035, 0, 0], ["N", "8c", 0.3175, 0.2779, 0.411], ["H", "8c", 0.0017, 0.5029, 0.8947], ["H", "8c", 0.1679, 0.3042, 0.4437], ["H", "8c", 0.322, 0.2772, 0.2766], ["H", "8c", 0.163, 0.3126, 0.9511]], "relaxed_in": "r²SCAN+rVV10", "starting_structure": "a guess, made by putting other elements into another crystal's structure, with its cell estimated from like compounds, by learned potentials and a fit to DFT's volumes"}, "ground_state": {"method": "r²SCAN+rVV10", "program": "dft", "energy_above_hull_meV_per_atom": 19, "magnetic_order": "none"}, "notes_on_the_results": {"notes": ["The remaining notes are on the crystal's structure and ground state.", "The crystal's relaxation moved far from the starting structure."], "on_the_method": {"known_error": "We have no test on bands as narrow as its holes', whose masses depend strongly on the functional, and whose real carriers often hop as small polarons, while in our tests the electrons' masses of 12 semiconductors were 8% off HSE06's."}}, "run_times": {"this_property": ["r²SCAN+rVV10 single point with band energies, 6 runs (24 atoms, 45 k-points): from 9 s (bands at 107 k-points) to 76 s (bands at 320 k-points) on 16 vCPUs, summing to 2.8 min.", "r²SCAN+rVV10 single point with band energies (24 atoms, 45 k-points, bands at 1 k-point): 22 s on 4 vCPUs (Intel Xeon).", "BoltzTraP2, band interpolation and Boltzmann transport (24 atoms, 3 bands, 349 irreducible k-points): 9 s on 4 vCPUs (AMD EPYC).", "Together these used 47 vCPU-minutes."]}}